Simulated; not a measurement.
{"reaction": "Ru(CO)3 + H2O → RuH(OH)(CO)3", "what": "Oxidative addition in the gas: the metal inserts into the O–H bond of H2O.", "about": "One reaction of two uncharged molecules in the gas. The first is a precursor for atomic layer or chemical vapour deposition, a fragment of one or the product of its earlier exchanges, and the other a co-reactant, etchant, by-product or radical that it may meet. Such reactions run where doses overlap, and are only analogues of those on a surface. The reaction was listed by rule, so the same pair may react faster in another way, and its molecules may never have been made. Each is taken as a monomer, though some, such as BH3 and many of Al's, dimerise. Formulas show which atoms are joined, and no multiple bonds.", "method": {"program": "PySCF 2.15.1, in Gaussian basis sets with density fitting. Elements beyond Kr have scalar-relativistic core potentials, and lighter ones no relativity.", "search": "The learned potential OrbMol-v2 searched each molecule's shapes, conformers and spins. It sought the path from random guesses with the bonds half made, and by drawing the free molecules together, and followed each saddle down on both sides. Isomers of one complex are taken to interconvert freely.", "structures": "The lowest few forms of each molecule and the lowest path's saddles were relaxed in ωB97X-D3(BJ), in def2-TZVP with def2-SVP on C and H. So were that path's intermediates, and the reactants' complex and the deepest one where the potential binds them by over 34 kJ/mol, in one whole spin. That functional also gave the harmonic vibrations (by finite differences), the dipoles, the Mayer bond orders and the Hirshfeld charges, whose free atoms are spherical, spin-restricted Hartree–Fock ones.", "energies": "Single points on those structures in def2-TZVPD, with no counterpoise correction. ωB97M-V is the main method, and each molecule has the spin that is lowest in it. Open shells are unrestricted, and so is a singlet saddle, pair's complex or molecule with a partly filled d shell, where ωB97X-D3(BJ) finds that lower. Those states were tested for stability only in that functional, from which the others start. The d⁰ molecules of Cr, Ru and Os were tested too, unless a doubt says otherwise, but are taken as open shells only where all four functionals prefer that by 8 kJ/mol or more, since exact exchange favours it. Other singlet molecules are restricted and untested. r²SCAN has no exact exchange, and usually puts barriers too low. Spin–orbit coupling is left out, but for the levels of free O, OH and halogen atoms, which are from separate first-order PBE0 runs in our DFT code.", "CCSD(T)": "On restricted Hartree–Fock orbitals with a frozen core, in def2-TZVPP, plus MP2's change on going to def2-QZVPP. It isn't extrapolated to a complete basis. Transition metals' outer s and p shells, and the d shells of Ga to Br and In to I, are correlated in these valence bases with no counterpoise correction, which overbinds their saddles and complexes (by up to 26 kJ/mol, or 39%, in a few tests in MP2).", "thermal_terms": "Ideal gases at 1 bar, of rigid rotors with unscaled harmonic vibrations, each in one conformer. The entropy of modes under about 100 cm⁻¹ is damped by Grimme's formula. All the methods share these terms.", "rates": "Transition-state theory from the free reactants over each saddle, with Eckart's tunnelling. That is in series with their meeting, as hard spheres 5 Å across, and with the products' parting, by detailed balance with such a meeting (or for a single product, with its falling apart at kT/h). They're forward rates, in the limit of high pressure, with any complex in a steady state. An error of 10 kJ/mol changes one eightfold at 300 °C. The shared entropies' error can be tenfold too, and isn't in the spread."}, "known_errors": ["Against measurements on small molecules, ωB97M-V missed three of our five marks. Its reaction enthalpies are off by 7 kJ/mol on average (8%) in 27 cases with no transition metal, which passed, and by 20 (24%) in 14 with one, which missed. Its 16 rates of abstraction are off threefold on average, which passed. Its 12 other rates are off twentyfold, and their changes between like cases by 106%, which missed. The worst are its only two of transition metals: Ti(NMe2)4 with NH3 is ten million times too slow, for no known reason, and Fe(CO)4 with H2, which changes spin, 20,000 times too fast. Its 20 activation energies are off by 7 kJ/mol (42%), which missed. In that order CCSD(T), which lacks that Ti case, is off by 6%, 16%, elevenfold, eightfold and 21%. Four more cases have no calculated rate. Nearly all the rates are of silanes and germanes, and none is of Mo, W, Ru, Rh or Ir, nor of an exchange between centres, a silylation, an addition to an oxo or a transfer of O.", "In 47 random cases with a rate, most of them small, a separate search from other random starts gave one over ten times higher in 1 (2%), by 300,000 times, and over ten times lower in 2.", "DFT refines only the potential's lowest saddle for a stage, unless that fails. "], "molecules": {"Ru(CO)3": {"spin": "singlet", "other_spins_over_it_kJ_mol": {"triplet": {"ωB97M-V": 24.8, "PW6B95-D3(BJ)": 34.9, "PBE0-D3(BJ)": 30.8, "r²SCAN-D4": 33.9}}, "charges_e": ["Ru +0.20"], "dipole_D": 2.7, "symmetry_number": 1}, "H2O": {"spin": "singlet", "reacting_bonds": ["O–H 0.96 Å, order 1.00"], "dipole_D": 2.05, "symmetry_number": 2}, "RuH(OH)(CO)3": {"spin": "singlet", "reacting_bonds": ["Ru–O 1.96 Å, order 0.84", "Ru–H 1.55 Å, order 0.92"], "charges_e": ["Ru +0.29"], "dipole_D": 1.14, "symmetry_number": 1}}, "the_parted_bond_in_the_product": "O–H 2.99 Å, order 0.00", "reaction_enthalpy_at_298_K_kJ_mol": {"ωB97M-V": -122.3, "PW6B95-D3(BJ)": -103.1, "PBE0-D3(BJ)": -105.7, "r²SCAN-D4": -125.3, "CCSD(T)": -116.0, "range": "22.2 kJ/mol, 19% of their mean size", "signs": "agree"}, "of_which_zero_point_kJ_mol": 5.1, "reaction_entropy_at_298_K_J_mol_K": -149.4, "ωB97M-V_reaction_free_energy_at_1_bar_kJ_mol": {"100 °C": -66.4, "200 °C": -51.2, "300 °C": -36.3, "400 °C": -21.5}, "paths": [{"whole_spin": "singlet", "tries": 256, "path": "The lowest found. A lower one may exist.", "stages": [{"saddle_between": "the reactants' complex and the product, by descents in DFT", "imaginary_mode_cm-1": "1274i", "enthalpy_over_the_free_reactants_at_298_K_kJ_mol": {"ωB97M-V": -8.4, "PW6B95-D3(BJ)": -2.4, "PBE0-D3(BJ)": -6.9, "r²SCAN-D4": -27.0, "CCSD(T)": -13.0, "range": "24.6 kJ/mol, 213% of their mean size", "signs": "agree"}, "of_which_zero_point_kJ_mol": -0.4, "entropy_at_298_K_J_mol_K": -151.2, "parting": ["O–H 1.41 Å, order 0.35"], "forming": ["Ru–O 2.08 Å, order 0.50", "Ru–H 1.62 Å, order 0.63"], "charge_on_the_first_reactants_atoms_e": 0.15, "structure_Å": "Ru 0.00 0.00 0.00; C 0.60 1.68 0.76; O 0.90 2.68 1.21; C -0.87 -1.57 -0.81; O -1.43 -2.45 -1.27; C -0.95 -0.31 1.58; O -1.60 -0.46 2.52; O 0.50 0.55 -1.94; H 0.93 1.41 -2.00; H -0.68 0.83 -1.22"}], "lowest_complexes_found": [{"what": "the reactants' complex", "enthalpy_over_the_free_reactants_at_298_K_kJ_mol": {"ωB97M-V": -91.7, "PW6B95-D3(BJ)": -88.6, "PBE0-D3(BJ)": -92.4, "r²SCAN-D4": -100.7, "range": "12.1 kJ/mol, 13% of their mean size", "signs": "agree"}, "entropy_at_298_K_J_mol_K": -139.1, "parting": ["O–H 0.96 Å, order 0.97"], "forming": ["Ru–O 2.21 Å, order 0.22", "Ru–H 2.78 Å, order 0.00"], "charge_on_the_first_reactants_atoms_e": -0.21}]}], "rates": {"°C": [100, 200, 300, 400], "log10_rate_constant_cm3_per_molecule_and_s": {"ωB97M-V": [-13.2, -13.2, -13.2, -13.2], "PW6B95-D3(BJ)": [-13.9, -13.8, -13.7, -13.6], "PBE0-D3(BJ)": [-13.4, -13.4, -13.4, -13.3], "r²SCAN-D4": [-10.6, -11.2, -11.5, -11.8], "CCSD(T)": [-12.5, -12.7, -12.8, -12.8], "range": [3.3, 2.6, 2.2, 1.8]}, "ωB97M-V_log10_chance_per_collision": [-3.9, -4.0, -4.1, -4.1], "ωB97M-V_limited_at_300_°C_by": "a saddle", "ωB97M-V_tunnelling_factor_at_the_highest_saddle": [1.0, 1.0, 1.0, 1.0]}, "doubts": ["A single product has to lose its energy in collisions, so at a reactor's low pressure the rate can be far lower, or the product may fall apart in another way.", "Some of these results are doubtful; see the notes after them."], "notes_on_the_results": {"doubts": ["Its highest saddle lies below the free reactants in electronic energy, where transition-state theory overstates the rate. No barrier was sought on the way into the complex before it."]}, "run_times": ["search over shapes, conformers and spins, with the learned potential OrbMol-v2, 3 runs (3 to 10 atoms): 13 to 59 s each on 4 vCPUs (AMD EPYC, Intel Xeon).", "ωB97X-D3(BJ) relaxations and vibrations, and single points in four functionals, in PySCF (7 atoms): 2,495 s on 16 vCPUs (Intel Xeon).", "ωB97X-D3(BJ) relaxations and vibrations, and single points in four functionals, in PySCF (3 atoms): 18 s on 4 vCPUs (AMD EPYC).", "ωB97X-D3(BJ) relaxations and vibrations, and single points in four functionals, in PySCF (10 atoms): 955 s on 8 vCPUs (AMD EPYC).", "search for a reaction's path, with the learned potential OrbMol-v2, 3 runs (10 atoms): 158 to 299 s each on 16 vCPUs (AMD EPYC).", "ωB97X-D3(BJ) saddle search and vibrations, and single points in four functionals, in PySCF (10 atoms): 1,407 s on 8 vCPUs (Intel Xeon).", "ωB97X-D3(BJ) relaxation of a complex, its vibrations, and single points in four functionals, in PySCF (10 atoms): 708 s on 8 vCPUs (AMD EPYC).", "CCSD(T) in a triple-zeta basis, and MP2 in that and a quadruple-zeta one, in PySCF, 2 runs (10 atoms): 1,450 to 1,624 s each on 16 vCPUs (AMD EPYC, Intel Xeon).", "CCSD(T) in a triple-zeta basis, and MP2 in that and a quadruple-zeta one, in PySCF (7 atoms): 1,041 s on 8 vCPUs (AMD EPYC).", "CCSD(T) in a triple-zeta basis, and MP2 in that and a quadruple-zeta one, in PySCF (3 atoms): 5 s on 4 vCPUs (AMD EPYC)."]}